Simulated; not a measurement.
{"series": "The (001) films of TaAs (TaAs type) whose faces are the two unlike sides of one cut, with the upper ending in Ta, with N on the upper face", "what_changes": "the thickness", "about": "These values are gathered from the members' own records, and the series may have further members that aren't given here. A pair of members is compared in the methods that have both. The methods disagree on it if two put it in opposite orders, each by more than any stated margin, and it's otherwise too close to tell if one is within that margin. Signs are counted likewise. A percentage is null where the mean size is within the margin. Agreement between methods doesn't show that they're right.", "quantities": [{"quantity": "the ballistic conductance per area along [010], in 1/(fΩ m²)", "methods_and_checks": ["Plane-wave DFT in VASP, for perfect, free-standing cuts through the crystal, relaxed in r²SCAN, and scaled to each other method's lattice. The cover has one atom in each repeat of the bare film, or 8.4 per nm². It's perfectly ordered, so it changes the bands but scatters nothing. Its atoms lie 3.4 Å apart, in rows that are 3.4 Å apart and run at 0° to [010] and 90° to [100]. PBEsol+SOC has spin–orbit coupling. Sizes are nominal. The ballistic conductance counts the open channels at 300 K, and isn't a resistivity. It hasn't been checked against measurements."], "members": [{"member": "0.59 nm, of Ta2As2N", "note": "Of the bare film. It has moments in r²SCAN, unlike the bulk in these runs. r²SCAN tends to overestimate a metal's moments, so they may be too large or spurious.", "r²SCAN": 0.827, "PBEsol": 0.86, "RPBE": 0.829, "PBEsol+SOC": 0.847}, {"member": "1.17 nm, of Ta4As4N", "note": "Of the bare film. A start with moments didn't settle or gave no result, so a lower magnetic state may be missed. Of the bare film. It has moments in r²SCAN, unlike the bulk in these runs. r²SCAN tends to overestimate a metal's moments, so they may be too large or spurious.", "r²SCAN": 0.328, "PBEsol": 0.343, "RPBE": 0.323, "PBEsol+SOC": 0.34}], "agreement": {"margin": 0.001, "all methods": {"on_each_member's_sign": {"agree": 2, "disagree": 0}, "on_each_pair's_order": {"agree": 1, "disagree": 0}}, "PBEsol against r²SCAN": {"on_each_member's_sign": {"agree": 2, "disagree": 0}, "on_each_pair's_order": {"agree": 1, "disagree": 0}, "mean_difference": 0.024, "mean_absolute_difference_as_percent_of_the_mean_size": 4.2, "mean_absolute_difference_in_changes_between_members_as_percent_of_their_mean_size": 3.6}, "RPBE against r²SCAN": {"on_each_member's_sign": {"agree": 2, "disagree": 0}, "on_each_pair's_order": {"agree": 1, "disagree": 0}, "mean_difference": -0.0015, "mean_absolute_difference_as_percent_of_the_mean_size": 0.6, "mean_absolute_difference_in_changes_between_members_as_percent_of_their_mean_size": 1.4}, "PBEsol+SOC against r²SCAN": {"on_each_member's_sign": {"agree": 2, "disagree": 0}, "on_each_pair's_order": {"agree": 1, "disagree": 0}, "mean_difference": 0.016, "mean_absolute_difference_as_percent_of_the_mean_size": 2.8, "mean_absolute_difference_in_changes_between_members_as_percent_of_their_mean_size": 1.6}}}, {"quantity": "the ballistic conductance per area along [100], in 1/(fΩ m²)", "methods_and_checks": ["Plane-wave DFT in VASP, for perfect, free-standing cuts through the crystal, relaxed in r²SCAN, and scaled to each other method's lattice. The cover has one atom in each repeat of the bare film, or 8.4 per nm². It's perfectly ordered, so it changes the bands but scatters nothing. Its atoms lie 3.4 Å apart, in rows that are 3.4 Å apart and run at 0° to [010] and 90° to [100]. PBEsol+SOC has spin–orbit coupling. Sizes are nominal. The ballistic conductance counts the open channels at 300 K, and isn't a resistivity. It hasn't been checked against measurements."], "members": [{"member": "0.59 nm, of Ta2As2N", "note": "Of the bare film. It has moments in r²SCAN, unlike the bulk in these runs. r²SCAN tends to overestimate a metal's moments, so they may be too large or spurious.", "r²SCAN": 0.587, "PBEsol": 0.643, "RPBE": 0.585, "PBEsol+SOC": 0.628}, {"member": "1.17 nm, of Ta4As4N", "note": "Of the bare film. A start with moments didn't settle or gave no result, so a lower magnetic state may be missed. Of the bare film. It has moments in r²SCAN, unlike the bulk in these runs. r²SCAN tends to overestimate a metal's moments, so they may be too large or spurious.", "r²SCAN": 0.363, "PBEsol": 0.399, "RPBE": 0.363, "PBEsol+SOC": 0.375}], "agreement": {"margin": 0.001, "all methods": {"on_each_member's_sign": {"agree": 2, "disagree": 0}, "on_each_pair's_order": {"agree": 1, "disagree": 0}}, "PBEsol against r²SCAN": {"on_each_member's_sign": {"agree": 2, "disagree": 0}, "on_each_pair's_order": {"agree": 1, "disagree": 0}, "mean_difference": 0.046, "mean_absolute_difference_as_percent_of_the_mean_size": 9.7, "mean_absolute_difference_in_changes_between_members_as_percent_of_their_mean_size": 8.9}, "RPBE against r²SCAN": {"on_each_member's_sign": {"agree": 2, "disagree": 0}, "on_each_pair's_order": {"agree": 1, "disagree": 0}, "mean_difference": -0.001, "mean_absolute_difference_as_percent_of_the_mean_size": 0.2, "mean_absolute_difference_in_changes_between_members_as_percent_of_their_mean_size": 0.9}, "PBEsol+SOC against r²SCAN": {"on_each_member's_sign": {"agree": 2, "disagree": 0}, "on_each_pair's_order": {"agree": 1, "disagree": 0}, "mean_difference": 0.0265, "mean_absolute_difference_as_percent_of_the_mean_size": 5.6, "mean_absolute_difference_in_changes_between_members_as_percent_of_their_mean_size": 12.9}}}, {"quantity": "the adsorption energy over half a molecule, in eV", "methods_and_checks": ["Plane-wave DFT in VASP, for perfect, free-standing cuts through the crystal, relaxed in r²SCAN, and scaled to each other method's lattice. The cover has one atom in each repeat of the bare film, or 8.4 per nm². It's perfectly ordered, so it changes the bands but scatters nothing. Its atoms lie 3.4 Å apart, in rows that are 3.4 Å apart and run at 0° to [010] and 90° to [100]. PBEsol+SOC has spin–orbit coupling. Sizes are nominal. The ballistic conductance counts the open channels at 300 K, and isn't a resistivity. It hasn't been checked against measurements."], "members": [{"member": "0.59 nm, of Ta2As2N", "note": "Of the bare film. It has moments in r²SCAN, unlike the bulk in these runs. r²SCAN tends to overestimate a metal's moments, so they may be too large or spurious.", "r²SCAN": -1.44, "PBEsol": -1.54, "RPBE": -1.11}, {"member": "1.17 nm, of Ta4As4N", "note": "Of the bare film. A start with moments didn't settle or gave no result, so a lower magnetic state may be missed. Of the bare film. It has moments in r²SCAN, unlike the bulk in these runs. r²SCAN tends to overestimate a metal's moments, so they may be too large or spurious.", "r²SCAN": -1.4, "PBEsol": -1.51, "RPBE": -1.1}], "agreement": {"margin": 0.03, "all methods": {"on_each_member's_sign": {"agree": 2, "disagree": 0}, "on_each_pair's_order": {"agree": 0, "disagree": 0, "too_close_to_tell": 1}}, "PBEsol against r²SCAN": {"on_each_member's_sign": {"agree": 2, "disagree": 0}, "on_each_pair's_order": {"agree": 0, "disagree": 0, "too_close_to_tell": 1}, "mean_difference": -0.105, "mean_absolute_difference_as_percent_of_the_mean_size": 7.4, "mean_absolute_difference_in_changes_between_members_as_percent_of_their_mean_size": 25.0}, "RPBE against r²SCAN": {"on_each_member's_sign": {"agree": 2, "disagree": 0}, "on_each_pair's_order": {"agree": 0, "disagree": 0, "too_close_to_tell": 1}, "mean_difference": 0.315, "mean_absolute_difference_as_percent_of_the_mean_size": 22.2, "mean_absolute_difference_in_changes_between_members_as_percent_of_their_mean_size": 75.0}}}]}